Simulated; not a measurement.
{"formula": "Ca3EuI8", "space_group": "R-3m", "property": "magnetic ground state among collinear orders", "method": {"name": "r²SCAN+rVV10", "program": "dft", "known_error": "On compounds whose moments are Eu's in our tests, it told rightly whether a magnet has a net moment or is an antiferromagnet in 40 of 65, gave a net moment to 25 of the 51 antiferromagnets, and gave moments to all 6 that have no magnetic order. Its competing phases and elements may have used any of our builds. Put on one zero, their energies agreed within 0.13 meV per atom in nine of ten, but about one magnetic run in fifty ended in another state."}, "notes": ["The moments are spins alone, and a site's is that within a sphere whose radius is about 0.4 of its atom's shortest bond.", "The values with spin–orbit coupling rest on a further run, with no atom moved and the spins started along c. All the others leave it out.", "r²SCAN can make the volume of a compound of divalent Eu 5% too small.", "r²SCAN puts europium's filled 4f states too high, so the real gap may be much wider than r²SCAN's.", "With spin–orbit coupling a gap in r²SCAN+rVV10 is usually too narrow, so it needn't be nearer the real one than the gap without."], "caution": "Some of these results are doubtful; see the notes after them.", "structure": {"cell": {"a": 9.037, "c": 21.021}, "sites": [["Ca", "9d", 0.5, 0, 0.5], ["Eu", "3b", 0, 0, 0.5], ["I", "6c", 0, 0, 0.2504], ["I", "18h", 0.1622, 0.8378, 0.0817]], "relaxed_in": "r²SCAN+rVV10", "starting_structure": "a guess, made by putting other elements into another crystal's structure, and relaxing or resizing it with learned potentials"}, "values": {"magnetic_order": "ferromagnetic", "kind_of_order_is_decided_in_this_method": false, "net_moment_μB_per_formula_unit": 7.0, "magnetisation_T": 0.16, "site_moments_μB": {"Eu": 6.92}, "with_spin_orbit": {"sizes_of_spin_moments_μB": {"Eu": 6.9}, "net_spin_moment_μB_per_formula_unit": 6.98}, "without_it_on_the_same_k_points": {"sizes_of_spin_moments_μB": {"Eu": 6.92}, "net_spin_moment_μB_per_formula_unit": 7.0}, "list_of_orders": [{"order": "parallel spins", "energy_meV_per_magnetic_atom": 0}, {"order": "spins opposed in all of the Eu–Eu pairs at 8.74 Å", "energy_meV_per_magnetic_atom": 0.0}, {"order": "spins opposed in 1/3 of the Eu–Eu pairs at 8.74 Å", "energy_meV_per_magnetic_atom": 0.1}, {"order": "spins opposed in 2/3 of the Eu–Eu pairs at 8.74 Å", "energy_meV_per_magnetic_atom": 0.1}]}, "ground_state": {"method": "r²SCAN+rVV10", "program": "dft", "energy_above_hull_meV_per_atom": 7}, "notes_on_the_results": {"notes": ["By their coarse meshes of k-points, the list's energies can be several meV off.", "The crystal's relaxation began in space group C2/m with 12 atoms in the primitive cell, and ended within 0.03 Å of the higher symmetry of space group R-3m.", "The magnetic order is undecided, since the lowest states are too close to rank with confidence. One of them has opposed spins and no net moment, and the values are for another. The spins lie 8.7 Å or more apart and hardly couple, so they would be paramagnetic at all but the lowest temperatures.", "This is the lowest state found from eight collinear starts. The list's distances and energies, per Eu, are from rougher runs with fewer k-points, on the structure relaxed from parallel spins. With the two compared states relaxed and with the full k-points, the best other state lies within 0.1 meV per Eu of it. The gap depends on the order: in r²SCAN+rVV10 and on the same k-points, another state, with opposed spins and no net moment, has a gap that is 0.06 eV wider."]}}